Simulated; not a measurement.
{"material": "amorphous Si₂₀Te₈₀", "family": "chalcogenide glasses", "design": {"Ge": 0, "As": 0, "Sb": 0, "Si": 20, "Ga": 0, "chalcogens": {"Te": 100}}, "nominal_atomic_percent": {"Si": 20, "Te": 80.0}, "method": "One small cell of this glass, which a learned potential quenched from the melt. r²SCAN-D3 in the DFT code relaxed the atoms without spin, in a cell whose volume the potential had set, and HSE06 was run on the result. A gap lies between a cell's highest filled and lowest empty levels at Γ. The gap without tail states leaves about four orbitals per hundred atoms out of each band. The formation energy is from the elements' crystals, with no correction. The quench is many orders of magnitude faster than any real melt's, and the glass has no hydrogen or pores, so a deposited film may be denser or lighter. This composition may crystallise or unmix when it is really melted. In tests r²SCAN-D3 lowered the potential's resting cells by 20 to 75 meV/atom, so the potential's structures are approximate.", "check_against_measurements": "None of these values has been checked against measurements.", "atoms_in_the_cell": {"Si": 16, "Te": 64}, "shows_crystalline_order": false, "formation_energy_ev_per_atom": 0.039, "r2scan_gap_ev": 0.264, "r2scan_gap_without_tail_states_ev": 1.164, "hse06_gap_ev": 0.414, "hse06_gap_without_tail_states_ev": 1.553, "relaxation": {"converged": true, "steps": 20, "energy_change_ev": -2.467, "largest_force_left_ev_per_angstrom": 0.024}, "structure_from_the_learned_potential": {"cubic_cell_side_angstrom": 14.331, "positions_angstrom": {"Si": [[5.71, 10.236, 9.201], [10.888, 6.696, 13.053], [13.663, 11.257, 8.263], [10.767, 11.672, 1.685], [7.006, 1.413, 13.539], [2.96, 5.647, 2.877], [13.68, 5.758, 6.744], [3.705, 7.243, 14.157], [8.89, 4.037, 13.076], [5.178, 10.49, 5.554], [8.726, 9.994, 6.652], [1.352, 12.166, 13.948], [3.684, 12.162, 2.528], [10.924, 3.583, 5.649], [3.129, 6.15, 11.142], [10.476, 9.395, 10.031]], "Te": [[7.648, 11.644, 8.297], [11.463, 11.682, 9.466], [0.904, 12.914, 11.549], [8.528, 9.907, 11.573], [5.752, 14.012, 10.069], [6.847, 2.072, 7.912], [12.171, 7.995, 11.308], [0.903, 10.542, 10.114], [5.482, 5.593, 2.538], [7.375, 2.002, 5.027], [13.793, 9.497, 6.469], [14.172, 13.354, 6.944], [14.253, 10.262, 0.422], [12.024, 11.583, 13.816], [12.428, 0.648, 3.3], [9.995, 8.174, 7.853], [3.331, 1.04, 6.043], [10.161, 14.117, 2.034], [8.645, 4.512, 5.067], [11.776, 7.437, 0.974], [8.381, 6.509, 12.895], [0.871, 0.081, 0.651], [7.711, 2.56, 11.391], [12.852, 6.734, 4.564], [2.055, 14.135, 8.346], [6.094, 12.858, 5.509], [8.642, 10.33, 1.334], [11.396, 4.202, 12.78], [3.786, 1.367, 11.196], [3.799, 9.99, 7.608], [2.718, 6.404, 5.286], [1.869, 13.784, 3.18], [3.703, 11.423, 0.108], [0.234, 7.541, 8.343], [0.862, 5.124, 10.628], [11.298, 0.736, 12.487], [4.602, 6.106, 9.096], [9.416, 12.873, 11.894], [12.037, 10.77, 3.681], [4.767, 2.745, 3.89], [4.223, 5.0, 13.108], [12.375, 4.136, 3.641], [7.635, 13.297, 13.997], [14.27, 3.931, 0.477], [2.087, 3.354, 2.307], [4.515, 1.287, 13.879], [8.109, 2.952, 0.88], [12.362, 0.938, 9.992], [4.238, 3.05, 7.808], [10.982, 1.058, 5.894], [0.949, 2.923, 12.422], [9.942, 1.068, 8.603], [5.716, 8.029, 1.084], [11.778, 4.535, 7.84], [2.977, 8.509, 12.096], [6.489, 8.036, 10.129], [3.34, 10.064, 3.888], [7.044, 8.819, 5.169], [5.99, 13.183, 2.739], [4.791, 11.618, 11.099], [1.294, 4.232, 6.28], [1.76, 7.33, 1.425], [10.095, 11.739, 5.429], [9.449, 7.889, 2.387]]}}, "structure_relaxed_by_dft": {"cubic_cell_side_angstrom": 14.331, "positions_angstrom": {"Si": [[5.832, 9.994, 9.042], [10.956, 6.725, 13.036], [13.613, 11.537, 8.453], [10.662, 11.705, 1.702], [7.029, 1.591, 13.824], [3.034, 5.846, 2.761], [13.688, 5.998, 6.718], [3.544, 7.335, 13.896], [9.05, 4.12, 13.197], [5.379, 10.285, 5.353], [8.918, 9.823, 6.53], [0.978, 12.216, 14.017], [3.522, 11.987, 2.384], [10.982, 3.664, 5.974], [3.262, 5.866, 11.007], [10.593, 9.303, 10.031]], "Te": [[7.646, 11.5, 8.011], [11.349, 11.682, 9.529], [0.517, 13.182, 11.724], [8.574, 9.778, 11.402], [6.039, 13.771, 10.494], [6.629, 1.531, 7.498], [12.311, 7.835, 11.194], [1.206, 11.12, 10.03], [5.545, 6.039, 2.184], [7.549, 2.503, 4.894], [14.16, 9.972, 6.548], [13.908, 13.879, 7.522], [14.075, 10.162, 0.444], [11.749, 11.265, 13.777], [12.13, 0.739, 3.67], [10.25, 8.097, 7.819], [2.963, 0.912, 5.615], [10.059, 14.207, 1.969], [8.736, 4.864, 5.823], [11.691, 7.412, 1.05], [8.461, 6.554, 12.906], [0.527, 14.284, 1.091], [7.546, 2.767, 11.646], [12.539, 6.777, 4.635], [2.309, 13.376, 7.509], [6.293, 12.634, 5.318], [8.454, 10.476, 1.691], [11.541, 4.253, 12.736], [4.123, 1.206, 11.329], [3.957, 9.861, 7.391], [2.94, 6.415, 5.238], [1.332, 12.846, 3.303], [3.413, 11.582, 14.229], [0.344, 7.826, 8.189], [1.247, 4.413, 10.339], [11.427, 0.572, 12.758], [4.638, 5.955, 8.926], [9.485, 12.981, 12.045], [12.132, 10.839, 3.576], [5.241, 3.096, 3.6], [4.311, 5.048, 13.15], [12.301, 4.01, 3.855], [7.645, 13.411, 14.099], [0.034, 3.842, 0.539], [2.105, 3.49, 2.368], [4.533, 1.346, 14.081], [8.321, 3.107, 1.066], [12.047, 1.498, 10.249], [4.183, 2.682, 7.406], [10.7, 1.148, 6.216], [0.995, 2.733, 12.521], [9.61, 1.66, 9.017], [5.513, 8.428, 0.627], [12.128, 4.52, 8.072], [2.536, 8.186, 11.755], [6.611, 7.782, 9.98], [3.506, 9.858, 3.742], [7.187, 8.485, 5.235], [5.554, 13.38, 2.667], [5.062, 11.229, 11.098], [1.302, 4.457, 6.238], [1.686, 7.375, 1.299], [10.258, 11.698, 5.408], [9.357, 7.94, 2.379]]}}, "run_times": ["a learned potential's quench at 0.5 K/ps in LAMMPS, 4 melts to a run, 4 runs (400 atoms): 5,712 to 5,797 s each on 4 vCPUs (AMD EPYC).", "a learned potential's quench of 6 small cells in LAMMPS (80 atoms): 185 s on 4 vCPUs (AMD EPYC).", "r²SCAN-D3 relaxation, 6 runs (80 atoms): 389 to 1,186 s each on 16 vCPUs (AMD EPYC, Intel Xeon).", "r²SCAN-D3 single point, 6 runs (80 atoms): 29 to 65 s each on 16 vCPUs (Intel Xeon).", "HSE06 single point, 6 runs (80 atoms): 264 to 560 s each on 16 vCPUs (Intel Xeon)."]}